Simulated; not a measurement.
{"series": "Ru clusters on bare GaN(10-10)", "what_changes": "the number of atoms", "about": "These values are gathered from the members' own records, and the series may have further members that aren't given here. A pair of members is compared in the methods that have both. The methods disagree on it if two put it in opposite orders, each by more than any stated margin, and it's otherwise too close to tell if one is within that margin. Signs are counted likewise. A percentage is null where the mean size is within the margin. Agreement between methods doesn't show that they're right.", "quantities": [{"quantity": "binding of the last atom, against a lone adatom, in eV", "methods_and_checks": ["Slab DFT in our DFT code, on the lowest flat and heaped clusters that a search with learned potentials and DFT found. Each semilocal method relaxed those, and any hybrid's or VASP's values are single points. A positive binding is a gain. One that breaks or much stretches a bond of the slab counts as reacted, and is used only where no other was found, or where most clusters react. A cluster is heaped if an atom sits on top of others, or stands over 1.2 Å above one and clearly further from the slab, so an upright one counts. Any other is called flat, and can be tilted, puckered or even three-dimensional. Either may be a saddle. This method missed our own marks against measurements. In r²SCAN+rVV10, dimers' binding on metals had a median error of 47% (0.09 eV; always guessing the measured median gives 34%), too strong in 6 of 14, with the right sign in 10 of 11 changes over 0.1 eV. Lone atoms' binding, nearly all on metals, had a median error of 26% (0.53 eV; always guessing the measured median gives 15%), too strong in 21 of 26, with the right sign in 48 of 62 changes over 0.1 eV. Whether the flat cluster of six is the lower gave the observed wetting in 50 of 59 pairs, and wrongly said 'wets' in 9 and 'does not wet' in 0, while guessing that metals alone are wetted gets 50. No nitride, silica or passivated face was among these. The search can miss a form's lowest cluster, and the slab, its mesh or a sheet's cell can be too small. A search of twice the effort from another seed, on 25 random pairs whose surface mostly stays intact, ended over 0.1 eV lower for 8 of 129 structures and as much higher for 1 (by at most 1.2 eV, or 11% of that one's binding against free atoms). It found 6 forms that the first hadn't, and missed 3. With a denser mesh (and a metal one layer thicker) or a wider sheet, the binding per atom of 12 clusters of four against free atoms moved by at most 0.09 eV (2%). Heaped less flat moved by at most 0.11 eV (10% of its mean size), but for one case whose new search missed the lowest heap, by 2.0 eV."], "members": [{"member": "2 atoms", "note": "Its own record lists doubts.", "r²SCAN+rVV10": 2.19, "PBEsol": 2.41, "rev-vdW-DF2": 2.49, "HSE06+D3(BJ)": 1.81}, {"member": "3 atoms", "note": "Its flat form's atoms differ in height by 1.0 Å, so that form isn't a level layer. Its own record lists doubts.", "r²SCAN+rVV10": 1.3, "PBEsol": 1.11, "rev-vdW-DF2": 0.97}, {"member": "4 atoms", "note": "Its own record lists doubts.", "r²SCAN+rVV10": 2.03, "PBEsol": 3.06, "rev-vdW-DF2": 2.94}, {"member": "5 atoms", "note": "Its own record lists doubts.", "r²SCAN+rVV10": 2.34, "PBEsol": 2.65, "rev-vdW-DF2": 2.53}, {"member": "6 atoms", "note": "Its flat form's atoms differ in height by 0.9 Å, so that form isn't a level layer. Its own record lists doubts.", "r²SCAN+rVV10": 2.49, "PBEsol": 2.72, "rev-vdW-DF2": 2.68}], "agreement": {"margin": 0.05, "all methods": {"on_each_member's_sign": {"agree": 5, "disagree": 0}, "on_each_pair's_order": {"agree": 6, "disagree": 3, "too_close_to_tell": 1}}, "PBEsol against r²SCAN+rVV10": {"on_each_member's_sign": {"agree": 5, "disagree": 0}, "on_each_pair's_order": {"agree": 7, "disagree": 3}, "mean_difference": 0.32, "mean_absolute_difference_as_percent_of_the_mean_size": 19.1, "mean_absolute_difference_in_changes_between_members_as_percent_of_their_mean_size": 94.1}, "rev-vdW-DF2 against r²SCAN+rVV10": {"on_each_member's_sign": {"agree": 5, "disagree": 0}, "on_each_pair's_order": {"agree": 6, "disagree": 3, "too_close_to_tell": 1}, "mean_difference": 0.252, "mean_absolute_difference_as_percent_of_the_mean_size": 18.6, "mean_absolute_difference_in_changes_between_members_as_percent_of_their_mean_size": 96.3}}}, {"quantity": "energy per atom over the bulk metal, in eV", "methods_and_checks": ["Slab DFT in our DFT code, on the lowest flat and heaped clusters that a search with learned potentials and DFT found. Each semilocal method relaxed those, and any hybrid's or VASP's values are single points. A positive binding is a gain. One that breaks or much stretches a bond of the slab counts as reacted, and is used only where no other was found, or where most clusters react. A cluster is heaped if an atom sits on top of others, or stands over 1.2 Å above one and clearly further from the slab, so an upright one counts. Any other is called flat, and can be tilted, puckered or even three-dimensional. Either may be a saddle. This method missed our own marks against measurements. In r²SCAN+rVV10, dimers' binding on metals had a median error of 47% (0.09 eV; always guessing the measured median gives 34%), too strong in 6 of 14, with the right sign in 10 of 11 changes over 0.1 eV. Lone atoms' binding, nearly all on metals, had a median error of 26% (0.53 eV; always guessing the measured median gives 15%), too strong in 21 of 26, with the right sign in 48 of 62 changes over 0.1 eV. Whether the flat cluster of six is the lower gave the observed wetting in 50 of 59 pairs, and wrongly said 'wets' in 9 and 'does not wet' in 0, while guessing that metals alone are wetted gets 50. No nitride, silica or passivated face was among these. The search can miss a form's lowest cluster, and the slab, its mesh or a sheet's cell can be too small. A search of twice the effort from another seed, on 25 random pairs whose surface mostly stays intact, ended over 0.1 eV lower for 8 of 129 structures and as much higher for 1 (by at most 1.2 eV, or 11% of that one's binding against free atoms). It found 6 forms that the first hadn't, and missed 3. With a denser mesh (and a metal one layer thicker) or a wider sheet, the binding per atom of 12 clusters of four against free atoms moved by at most 0.09 eV (2%). Heaped less flat moved by at most 0.11 eV (10% of its mean size), but for one case whose new search missed the lowest heap, by 2.0 eV."], "members": [{"member": "2 atoms", "note": "Its own record lists doubts.", "r²SCAN+rVV10": 2.59, "PBEsol": 2.9, "rev-vdW-DF2": 2.6}, {"member": "3 atoms", "note": "Its flat form's atoms differ in height by 1.0 Å, so that form isn't a level layer. Its own record lists doubts.", "r²SCAN+rVV10": 2.52, "PBEsol": 2.94, "rev-vdW-DF2": 2.7}, {"member": "4 atoms", "note": "Its own record lists doubts.", "r²SCAN+rVV10": 2.31, "PBEsol": 2.46, "rev-vdW-DF2": 2.25}, {"member": "5 atoms", "note": "Its own record lists doubts.", "r²SCAN+rVV10": 2.11, "PBEsol": 2.26, "rev-vdW-DF2": 2.06}, {"member": "6 atoms", "note": "Its flat form's atoms differ in height by 0.9 Å, so that form isn't a level layer. Its own record lists doubts.", "r²SCAN+rVV10": 1.96, "PBEsol": 2.12, "rev-vdW-DF2": 1.91}], "agreement": {"margin": 0.04, "all methods": {"on_each_member's_sign": {"agree": 5, "disagree": 0}, "on_each_pair's_order": {"agree": 9, "disagree": 1}}, "PBEsol against r²SCAN+rVV10": {"on_each_member's_sign": {"agree": 5, "disagree": 0}, "on_each_pair's_order": {"agree": 9, "disagree": 0, "too_close_to_tell": 1}, "mean_difference": 0.238, "mean_absolute_difference_as_percent_of_the_mean_size": 10.4, "mean_absolute_difference_in_changes_between_members_as_percent_of_their_mean_size": 41.9}, "rev-vdW-DF2 against r²SCAN+rVV10": {"on_each_member's_sign": {"agree": 5, "disagree": 0}, "on_each_pair's_order": {"agree": 9, "disagree": 1}, "mean_difference": 0.006, "mean_absolute_difference_as_percent_of_the_mean_size": 3.0, "mean_absolute_difference_in_changes_between_members_as_percent_of_their_mean_size": 32.3}}}, {"quantity": "heaped less flat, for the whole cluster (positive if flat is lower), in eV", "methods_and_checks": ["Slab DFT in our DFT code, on the lowest flat and heaped clusters that a search with learned potentials and DFT found. Each semilocal method relaxed those, and any hybrid's or VASP's values are single points. A positive binding is a gain. One that breaks or much stretches a bond of the slab counts as reacted, and is used only where no other was found, or where most clusters react. A cluster is heaped if an atom sits on top of others, or stands over 1.2 Å above one and clearly further from the slab, so an upright one counts. Any other is called flat, and can be tilted, puckered or even three-dimensional. Either may be a saddle. This method missed our own marks against measurements. In r²SCAN+rVV10, dimers' binding on metals had a median error of 47% (0.09 eV; always guessing the measured median gives 34%), too strong in 6 of 14, with the right sign in 10 of 11 changes over 0.1 eV. Lone atoms' binding, nearly all on metals, had a median error of 26% (0.53 eV; always guessing the measured median gives 15%), too strong in 21 of 26, with the right sign in 48 of 62 changes over 0.1 eV. Whether the flat cluster of six is the lower gave the observed wetting in 50 of 59 pairs, and wrongly said 'wets' in 9 and 'does not wet' in 0, while guessing that metals alone are wetted gets 50. No nitride, silica or passivated face was among these. The search can miss a form's lowest cluster, and the slab, its mesh or a sheet's cell can be too small. A search of twice the effort from another seed, on 25 random pairs whose surface mostly stays intact, ended over 0.1 eV lower for 8 of 129 structures and as much higher for 1 (by at most 1.2 eV, or 11% of that one's binding against free atoms). It found 6 forms that the first hadn't, and missed 3. With a denser mesh (and a metal one layer thicker) or a wider sheet, the binding per atom of 12 clusters of four against free atoms moved by at most 0.09 eV (2%). Heaped less flat moved by at most 0.11 eV (10% of its mean size), but for one case whose new search missed the lowest heap, by 2.0 eV."], "members": [{"member": "3 atoms", "note": "Its flat form's atoms differ in height by 1.0 Å, so that form isn't a level layer. Its own record lists doubts.", "r²SCAN+rVV10": 0.6, "PBEsol": 0.58, "rev-vdW-DF2": 0.59}, {"member": "4 atoms", "note": "Its own record lists doubts.", "r²SCAN+rVV10": 0.4, "PBEsol": 0.91, "rev-vdW-DF2": 0.85, "HSE06+D3(BJ)": -0.2}, {"member": "5 atoms", "note": "Its own record lists doubts.", "r²SCAN+rVV10": 0.47, "PBEsol": 0.53, "rev-vdW-DF2": 0.8}, {"member": "6 atoms", "note": "Its flat form's atoms differ in height by 0.9 Å, so that form isn't a level layer. Its own record lists doubts.", "r²SCAN+rVV10": 0.36, "PBEsol": 0.26, "rev-vdW-DF2": 0.3, "HSE06+D3(BJ)": 0.54}], "agreement": {"margin": 0.05, "all methods": {"on_each_member's_sign": {"agree": 3, "disagree": 1}, "on_each_pair's_order": {"agree": 2, "disagree": 4}}, "PBEsol against r²SCAN+rVV10": {"on_each_member's_sign": {"agree": 4, "disagree": 0}, "on_each_pair's_order": {"agree": 2, "disagree": 2, "too_close_to_tell": 2}, "mean_difference": 0.113, "mean_absolute_difference_as_percent_of_the_mean_size": 37.7, "mean_absolute_difference_in_changes_between_members_as_percent_of_their_mean_size": 241.8}, "rev-vdW-DF2 against r²SCAN+rVV10": {"on_each_member's_sign": {"agree": 4, "disagree": 0}, "on_each_pair's_order": {"agree": 2, "disagree": 2, "too_close_to_tell": 2}, "mean_difference": 0.177, "mean_absolute_difference_as_percent_of_the_mean_size": 46.4, "mean_absolute_difference_in_changes_between_members_as_percent_of_their_mean_size": 236.7}, "HSE06+D3(BJ) against r²SCAN+rVV10": {"on_each_member's_sign": {"agree": 1, "disagree": 1}, "on_each_pair's_order": {"agree": 0, "disagree": 0, "too_close_to_tell": 1}, "mean_difference": -0.21, "mean_absolute_difference_as_percent_of_the_mean_size": 102.6, "mean_absolute_difference_in_changes_between_members_as_percent_of_their_mean_size": null}}}]}